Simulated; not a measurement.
{"formula": "LiLuF4", "space_group": "I4_1/a", "property": "relaxed structure and ground state", "method": {"name": "RPBE", "program": "dft", "in_general": "The crystal is relaxed with density functional theory in a plane-wave PAW code, using RPBE, a GGA functional, with spin. DFT starts from a learned potential's guess (PET-MAD or PET-OMat) where that lies near the starting structure, and from the starting structure too where the guess goes far. A few collinear magnetic orders are tried wherever a moment survives, and the relaxation keeps the starting symmetry unless such an order lowers it. All this is at 0 K, for perfectly ordered crystals, without zero-point energy, spin–orbit coupling, a Hubbard U or long-range dispersion forces."}, "structure": {"origin_choice": 2, "cell": {"a": 5.275, "c": 10.819}, "sites": [["Li", "4a", 0, 0.25, 0.125], ["Lu", "4b", 0, 0.25, 0.625], ["F", "16f", 0.1703, 0.0361, 0.795]], "relaxed_in": "RPBE", "starting_structure": "a guess, made by putting other elements into another crystal's structure, and relaxing or resizing it with learned potentials", "before_relaxation": {"space_group": "I4_1/a", "origin_choice": 2, "cell": {"a": 5.132, "c": 10.507}, "sites": [["Li", "4a", 0, 0.25, 0.125], ["Lu", "4b", 0, 0.25, 0.625], ["F", "16f", 0.1673, 0.0328, 0.7937]]}}, "values": {"volume_Å3_per_atom": 12.54, "density_g_per_cm3": 5.69, "formation_energy_eV_per_atom": -3.573, "band_gap_eV": 7.49, "least_direct_gap_eV": 7.58, "magnetic_order": "none"}, "notes_on_the_results": {"notes": ["Relaxed LiLuF₄: space group I4_1/a, 12 atoms in the primitive cell, 12.54 Å³ per atom, 5.69 g/cm³", "Neighbours: Li has 4 F at 1.96 Å [LiF₄ tetrahedron, angles 101 to 128°]. Lu has 8 F (4 at 2.25 and 4 at 2.34 Å) [LuF₈ triangular dodecahedron]. F has 1 Li at 1.96 Å and 2 Lu at 2.25 and 2.34 Å. The shortest Li–Lu distance is 3.73 Å, Li–Li 3.78 Å and Lu–Lu 3.78 Å.", "Formation energy: −3.573 eV per atom, from bcc Li (space group Im-3m), hcp Lu (space group P6_3/mmc) and F₂ molecules.", "Magnetism: no moments survive from a start with parallel spins.", "Band gap (RPBE): 7.49 eV, indirect, from a point near k = (0.22, 0.18, 1) to Γ. The least direct gap is 7.58 eV, at Γ. Here k is in the reciprocal axes of the conventional cell."]}, "run_times": {"this_calculation": ["The learned potential PET-MAD, first guess at the structure, which DFT may not use (12 atoms): 15 s on 4 vCPUs (Intel Xeon).", "RPBE single point, 2 runs (12 atoms): 16 s (75 k-points, spin-polarised) and 23 s (245 k-points) on 4 vCPUs (Intel Xeon).", "RPBE relaxation (12 atoms, 75 k-points, 7 steps): 22 s on 4 vCPUs (Intel Xeon).", "RPBE single point with band energies, 2 runs (12 atoms, 75 k-points): 10 s (bands at 13 k-points) and 29 s (bands at 81 k-points) on 4 vCPUs (Intel Xeon).", "Together these used 7.7 vCPU-minutes."]}}